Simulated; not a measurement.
{"property": "local vibrational modes of a defect", "host": "rock-salt MgO", "formula": "MgO", "defect": "Al on a site of Mg paired with B on a site of Mg", "symbol": "Al_Mg–B_Mg", "charge": "+2", "space_group_of_the_host": "Fm-3m", "series": ["Local modes of B on a site of Mg paired with another defect, in rock-salt MgO", "Local modes of Al_Mg–B_Mg in rock-salt MgO, by charge", "Local modes of Al_Mg–B_Mg(+2) across hosts"], "method": "Every value is calculated by DFT, and not measured, in the plane-wave PAW program VASP 6.6.1, and is in the meta-GGA r²SCAN unless it's under another method's name. The cell has 160 sites, on the lattice of r²SCAN in our DFT code, with one mean-value k-point, a cutoff of 500 eV and the PAW files Al, B_GW, Mg and O_GW_new. Its charge has a uniform background, and its forces no correction for that. Each run began with a rough one in PBEsol, from neutral atoms, whose mismatch in charge can set off a BRMIX warning there. The form and spin that it starts from were the lowest at this charge in HSE06, in a search of many sites, shapes and spins in our DFT code, on an earlier build, in which this charge is stable for some Fermi levels. That leaves out states whose carrier spreads into the host's bands. Such a search misses a lower form in about 4% of cases. r²SCAN relaxed that start, and moved each light atom (B#1 and Al#2) by ±0.02 Å along three axes. The other force constants began as the perfect supercell's in r²SCAN, with guessed springs for new bonds. Those that a local mode needs were then calculated, by further moves along it, until at least 95% of it lay along calculated moves. That analysis is by our own code. To compare methods, r²SCAN, the screened hybrid HSE06 and the GGAs PBEsol and RPBE were each set to relax the defect in a cell of 78 sites with one k-point, and to move it there along the highest of those modes, up to three (only the highest of a degenerate set), allowing for a small change in their shape. All keep that one lattice. Each method's own would change its values. There is no dispersion term, spin–orbit coupling, temperature or zero-point expansion of the lattice.", "lab_check": "For modes of heavier atoms, r²SCAN passed a check against 45 measured lines in semiconductors, with none in an oxide. It found no mode for one. Its harmonic values of the rest were 2.0% off on average and 9% at worst, and its changes between defects in one host were 8% off, with the right sign in 269 of the 270 that were over 3%. HSE06 was about 2% off, and PBEsol and RPBE 3 to 4% too low. Over both H and heavier atoms, 45 isotope shifts were 4.6% off. Most of the measured lines were read in abstracts, reviews and tables, and no mode in a gap of the host's bands was among them.", "known_error": "Most defects' modes in such crystals differ by under 3% between this cell and a smaller one. But among those for which the smaller was given up, as here, they differed by up to 15%, and no cell larger than this one was tried. Harder PAW files at 950 eV changed 115 defects' modes by 0.5% on average and 7% at most. Moving every atom changed three defects' by at most 0.2%. A mode near a band's edge can count as local in one cell and not in another, and one can be missed if it's weakly localised, above all in a gap, or if it lies mostly on a displaced neighbour. Under 1,000 cm⁻¹ HSE06's values, which come from its forces, are now and then rough. ", "definitions": "A local mode here lies outside the perfect crystal's phonon bands (over 1% above their top, or in a gap and 2.5% clear of them), and has at least 30% of its kinetic energy on the light atoms and their neighbours. The defect's other atoms may have modes of their own, which are given apart, and only where they were calculated and lie over 2% above the bands. The point group is that of the atoms within about 3 Å of the defect, to 0.05 Å. Modes that it makes degenerate are given as one, at their mean, since the cell's shape and its k-points can split them, and can lower the point group too. Wavenumbers are harmonic unless they're called anharmonic, and are for each element's commonest isotope. Whether a mode shows in infrared absorption or Raman scattering isn't calculated. A light atom's force constants and own wavenumbers are with every other atom held, along its three principal axes, and aren't lines of a spectrum. Its quartiles are those of the wavenumbers among which its kinetic energy along that axis is shared once all atoms move. Inside the host's bands these are rough, since they rest mostly on the perfect crystal's force constants, and are no sharp lines. A small v is a vacancy.", "notes": ["A smaller cell, of 78 sites, was tried first and given up. A light atom's bond came out 1.1% off the search's."], "structure_in_r²SCAN": {"shape": "One B lies 0.91 Å from a 6-fold site of Mg, with 3 O at 1.40 to 1.41 Å and 3 Mg at 2.43 to 2.44 Å. One Al lies on a 6-fold site of Mg, with 6 O at 1.92 to 2.05 Å. Those two atoms are 3.68 Å apart.", "point_group": "Cs", "atoms_Å": {"B#1": "0.000 0.000 0.000", "Al#2": "2.573 2.576 0.541", "O#3": "0.452 -1.252 0.449", "O#4": "-1.252 0.452 0.449", "O#5": "0.444 0.445 -1.259", "O#6": "2.727 0.659 0.532", "O#7": "0.657 2.730 0.532", "O#8": "2.622 2.623 2.506", "O#9": "2.599 2.602 -1.443", "O#10": "2.639 4.620 0.531", "O#11": "4.624 2.637 0.527", "Mg#12": "-1.686 0.536 -1.673", "Mg#13": "0.533 -1.688 -1.675", "Mg#14": "-1.683 -1.685 0.550"}, "largest_force_left_eV/Å": 0.005}, "electrons_in_r²SCAN": {"net_spin_μB": 0, "least_gap_within_one_spin_at_the_k_point_eV": 5.88, "energies_of_other_net_spins_above_it_unrelaxed_with_78_sites_and_one_k_point_eV": {"2 μB": 5.99}}, "top_of_the_host's_phonon_bands_in_r²SCAN": "703 cm⁻¹, from the force constants of a perfect cell of 160 sites. Those lack the long-range field of the longest longitudinal optical waves, which may lie higher, or in a gap. Without that field a gap among the optical bands can also close, and a mode in it then isn't listed.", "local_modes": [{"r²SCAN_wavenumber_cm⁻¹": 1160, "degeneracy": 1, "lies": "65% above the host's phonon bands", "shares_of_its_kinetic_energy": {"B#1": 0.74, "O#3": 0.12, "O#4": 0.11}, "moves_for_a_longest_of_1": {"B#1": "-0.70 0.72 -0.02", "O#3": "0.15 -0.28 0.09", "O#4": "0.27 -0.15 -0.09", "O#5": "0.05 -0.06 0.01"}, "changes_of_bonds_with_those_moves": {"B#1–O#3": 1.19, "B#1–O#4": -1.16, "B#1–Mg#12": -0.69, "B#1–Mg#13": 0.67}, "direction_of_B#1's_move": "2° from a ⟨110⟩ direction", "isotopes_in_r²SCAN": [{"change": "¹⁰B in place of ¹¹B at B#1", "wavenumber_cm⁻¹": 1202, "shift_cm⁻¹": 42.1}], "by_method_with_78_sites_and_one_k_point_cm⁻¹": {"r²SCAN": 1156, "HSE06": 1187, "PBEsol": 1142, "RPBE": 1131}, "methods'_range_as_%_of_their_mean": 4.8}, {"r²SCAN_wavenumber_cm⁻¹": 1152, "degeneracy": 1, "lies": "64% above the host's phonon bands", "shares_of_its_kinetic_energy": {"B#1": 0.74, "O#5": 0.14, "O#4": 0.05, "O#3": 0.04}, "moves_for_a_longest_of_1": {"B#1": "-0.43 -0.39 0.82", "O#3": "-0.02 0.15 -0.12", "O#4": "0.17 -0.02 -0.12", "O#5": "0.14 0.13 -0.31"}, "changes_of_bonds_with_those_moves": {"B#1–O#3": -0.65, "B#1–O#4": -0.71, "B#1–O#5": 1.35, "B#1–Mg#12": 0.37, "B#1–Mg#13": 0.4, "B#1–Mg#14": -0.78}, "direction_of_B#1's_move": "20° from a ⟨111⟩ direction", "isotopes_in_r²SCAN": [{"change": "¹⁰B in place of ¹¹B at B#1", "wavenumber_cm⁻¹": 1193, "shift_cm⁻¹": 41.6}, {"change": "¹⁸O in place of ¹⁶O at O#5", "wavenumber_cm⁻¹": 1143, "shift_cm⁻¹": -8.7}], "by_method_with_78_sites_and_one_k_point_cm⁻¹": {"r²SCAN": 1146, "HSE06": 1178, "PBEsol": 1131, "RPBE": 1120}, "methods'_range_as_%_of_their_mean": 5.1}, {"r²SCAN_wavenumber_cm⁻¹": 863, "degeneracy": 1, "lies": "23% above the host's phonon bands", "motion": "It's mostly a motion of other atoms, with under a tenth of its kinetic energy on B#1 and Al#2.", "shares_of_its_kinetic_energy": {"O#5": 0.32, "O#3": 0.31, "O#4": 0.31, "B#1": 0.04}, "moves_for_a_longest_of_1": {"B#1": "0.25 0.24 0.26", "O#3": "0.35 -0.87 0.33", "O#4": "-0.87 0.34 0.33", "O#5": "0.33 0.33 -0.88", "O#6": "0.07 0.00 -0.01", "O#7": "0.00 0.07 -0.01"}, "changes_of_bonds_with_those_moves": {"B#1–O#3": 1.05, "B#1–O#4": 1.05, "B#1–O#5": 1.08, "B#1–Mg#12": 0.26, "B#1–Mg#13": 0.26, "B#1–Mg#14": 0.25}, "isotopes_in_r²SCAN": [{"change": "¹⁰B in place of ¹¹B at B#1", "wavenumber_cm⁻¹": 866, "shift_cm⁻¹": 2.2}], "by_method_with_78_sites_and_one_k_point_cm⁻¹": {"r²SCAN": 861, "HSE06": 879, "PBEsol": 842, "RPBE": 840}, "methods'_range_as_%_of_their_mean": 4.6}, {"r²SCAN_wavenumber_cm⁻¹": 758, "degeneracy": 1, "lies": "8% above the host's phonon bands", "shares_of_its_kinetic_energy": {"B#1": 0.55, "O#3": 0.08, "O#4": 0.08, "O#5": 0.08}, "moves_for_a_longest_of_1": {"B#1": "0.58 0.58 0.57", "Al#2": "-0.03 -0.04 0.01", "O#3": "-0.23 -0.05 -0.22", "O#4": "-0.05 -0.23 -0.22", "O#5": "-0.22 -0.22 -0.05", "O#6": "0.07 -0.01 -0.03", "O#7": "-0.01 0.07 -0.03", "O#8": "0.04 0.04 0.02", "Mg#12": "-0.06 0.08 -0.06", "Mg#13": "0.08 -0.06 -0.06", "Mg#14": "-0.06 -0.06 0.08"}, "changes_of_bonds_with_those_moves": {"B#1–Mg#12": 0.76, "B#1–Mg#13": 0.77, "B#1–Mg#14": 0.76}, "direction_of_B#1's_move": "0° from a ⟨111⟩ direction", "isotopes_in_r²SCAN": [{"change": "¹⁰B in place of ¹¹B at B#1", "wavenumber_cm⁻¹": 779, "shift_cm⁻¹": 20.6}]}], "light_atoms_in_r²SCAN": [{"atom": "B#1", "neighbours_Å": {"O#3": 1.405, "O#4": 1.405, "O#5": 1.407, "Mg#12": 2.435, "Mg#13": 2.437, "Mg#14": 2.444}, "principal_axes": [{"axis": "0.69 -0.72 0.03", "force_constant_eV/Å²": 41.9, "own_wavenumber_cm⁻¹": 1017, "quartiles_cm⁻¹": [640, 1160, 1160]}, {"axis": "0.43 0.38 -0.82", "force_constant_eV/Å²": 41.1, "own_wavenumber_cm⁻¹": 1008, "quartiles_cm⁻¹": [630, 1150, 1150]}, {"axis": "-0.58 -0.58 -0.58", "force_constant_eV/Å²": 17.1, "own_wavenumber_cm⁻¹": 650, "quartiles_cm⁻¹": [470, 760, 760]}]}, {"atom": "Al#2", "neighbours_Å": {"O#7": 1.923, "O#6": 1.923, "O#8": 1.966, "O#9": 1.985, "O#10": 2.045, "O#11": 2.052}, "principal_axes": [{"axis": "0.04 0.00 1.00", "force_constant_eV/Å²": 17.4, "own_wavenumber_cm⁻¹": 419, "quartiles_cm⁻¹": [300, 390, 470]}, {"axis": "-0.68 0.73 0.03", "force_constant_eV/Å²": 16.9, "own_wavenumber_cm⁻¹": 412, "quartiles_cm⁻¹": [280, 350, 470]}, {"axis": "0.73 0.68 -0.03", "force_constant_eV/Å²": 14.5, "own_wavenumber_cm⁻¹": 382, "quartiles_cm⁻¹": [250, 310, 430]}]}], "bonds_by_method_with_78_sites_and_one_k_point_Å": {"mean from B#1 to O#3, O#4 and O#5": {"r²SCAN": 1.407, "HSE06": 1.401, "PBEsol": 1.413, "RPBE": 1.417}, "mean from Al#2 to O#7, O#6, O#8 and O#9": {"r²SCAN": 1.948, "HSE06": 1.946, "PBEsol": 1.952, "RPBE": 1.955}}, "host_crystal": {"primitive_cell_Å": ["2.1019 -2.1019 0.0000", "-2.1019 0.0000 -2.1019", "2.1019 2.1019 0.0000"], "supercell_matrices": {"160 sites": [[1, 4, 5], [-1, -2, 3], [3, -2, -1]], "78 sites": [[-1, 3, 1], [1, 3, 4], [4, 3, 2]]}}, "run_times": ["r²SCAN relaxation, force constants and local modes, in VASP, in the small cell (78 atoms): 1,865 s on 16 vCPUs (Intel Xeon).", "r²SCAN relaxation, force constants and local modes, in VASP, in the main cell (160 atoms): 4,918 s on 32 vCPUs (AMD EPYC).", "r²SCAN relaxation and displacements, in VASP, in the small cell (78 atoms): 1,026 s on 16 vCPUs (AMD EPYC).", "HSE06 relaxation and displacements, in VASP, in the small cell (78 atoms): 1,060 s on 32 vCPUs (AMD EPYC).", "PBEsol relaxation and displacements, in VASP, in the small cell (78 atoms): 298 s on 16 vCPUs (AMD EPYC).", "RPBE relaxation and displacements, in VASP, in the small cell (78 atoms): 254 s on 16 vCPUs (AMD EPYC).", "r²SCAN single point at another spin, in VASP, in the small cell (78 atoms): 155 s on 16 vCPUs (AMD EPYC)."]}